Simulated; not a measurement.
{"formula": "Zr2Ir4P3", "space_group": "P-62m", "property": "plasma frequency and Fermi velocity", "method": {"name": "r²SCAN", "program": "The DFT code and BoltzTraP2 26.3.1", "known_error": "In our tests on 28 metals, its plasma frequencies missed the measured ones by 13% in the median and were mostly too high, most of all in the magnets Fe and FeSn, at 1.7 and 2.6 times the measured."}, "notes": ["BoltzTraP2 interpolated the bands from 272 irreducible k-points. The sums over the Fermi surface are at 300 K, without spin–orbit coupling. The plasma frequency is Drude's, unscreened. All electrons are taken to have one mean free path λ, which isn't calculated. Correlations that make electrons heavier are left out."], "values": {"plasma_frequency_eV": 1.12, "rms_fermi_velocity_1e5_m_per_s": 2.15, "resistivity_times_mean_free_path_1e-16_ohm_m2": 90.4, "lowest_plasma_frequency_eV": 0.92, "highest_plasma_frequency_eV": 1.21, "resistivity_times_mean_free_path_along_best_axis_1e-16_ohm_m2": 79.5, "resistivity_times_mean_free_path_along_worst_axis_1e-16_ohm_m2": 124}, "structure": {"cell": {"a": 12.7, "c": 3.916}, "sites": [["Zr", "2c", "1/3", "2/3", 0], ["Zr", "3f", 0.4511, 0, 0], ["Zr", "3g", 0.824, 0, 0.5], ["Ir", "1a", 0, 0, 0], ["Ir", "3g", 0.2808, 0, 0.5], ["Ir", "6j", 0.1778, 0.365, 0], ["Ir", "6k", 0.141, 0.6456, 0.5], ["P", "3f", 0.1735, 0, 0], ["P", "3f", 0.6504, 0, 0], ["P", "6k", 0.1688, 0.4834, 0.5]], "relaxed_in": "r²SCAN", "starting_structure": "a guess, made by putting other elements into another crystal's structure, and relaxing or resizing it with learned potentials"}, "ground_state": {"method": "r²SCAN", "program": "dft", "energy_above_hull_meV_per_atom": 0, "magnetic_order": "none"}, "notes_on_the_results": {"notes": ["The plasma frequency is 1.21 eV in the ab plane and 0.92 along c, with a root mean square of 1.12. On their own k-mesh, these sums have 0.16 states per eV and atom at the Fermi level.", "The resistivity times λ is 79.5 × 10⁻¹⁶ Ω m² in the ab plane and 124 along c, with a harmonic mean of 90.4."]}, "run_times": {"this_property": ["r²SCAN single point with band energies, 7 runs (36 atoms, 90 k-points): from 46 s (bands at 28 k-points) to 5.9 min (bands at 320 k-points) on 16 vCPUs (Intel Xeon), summing to 26 min.", "BoltzTraP2, band interpolation and Boltzmann transport, 4 runs (36 atoms, 6 bands): from 2 s (54 irreducible k-points) to 3 s (272 irreducible k-points) on 4 vCPUs (AMD EPYC), summing to 10 s.", "Together these used 6.8 vCPU-hours."]}}